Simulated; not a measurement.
{"material": "amorphous Si₉₄Ti₆ oxynitride with 14% N", "family": "silicate, aluminate and oxynitride glasses", "design": {"Al": 0, "Mg": 0, "Sr": 0, "La": 0, "Y": 0, "Sc": 0, "Ta": 0, "Ti": 6, "nitrogen": 14}, "nominal_atomic_percent": {"Si": 32.76, "Ti": 2.09, "O": 56.03, "N": 9.12}, "method": "One small cell of this glass, which a learned potential quenched from the melt. r²SCAN in the DFT code relaxed the atoms without spin, in a cell whose volume the potential had set, and HSE06 was run on the result. A gap lies between a cell's highest filled and lowest empty levels at Γ, so tail and defect states count. The formation energy is from the elements' crystals and O₂ and N₂ molecules, with no correction. The quench is many orders of magnitude faster than any real melt's, and the glass has no hydrogen or pores, so a deposited film may be denser or lighter. This composition may crystallise, unmix or lose nitrogen when it is really melted.", "check_against_measurements": "None of these values has been checked against measurements.", "atoms_in_the_cell": {"N": 6, "O": 45, "Si": 26, "Ti": 1}, "shows_crystalline_order": false, "formation_energy_ev_per_atom": -2.644, "r2scan_gap_ev": 3.823, "hse06_gap_ev": 5.075, "relaxation": {"converged": true, "steps": 5, "energy_change_ev": -0.07, "largest_force_left_ev_per_angstrom": 0.038}, "structure_from_the_learned_potential": {"cubic_cell_side_angstrom": 10.348, "positions_angstrom": {"N": [[0.524, 7.794, 5.943], [6.233, 6.813, 6.11], [1.565, 8.492, 8.386], [7.311, 7.255, 3.366], [2.83, 3.757, 3.998], [7.577, 2.272, 2.467]], "O": [[3.377, 7.808, 6.351], [6.407, 0.474, 4.143], [0.948, 5.881, 7.737], [3.972, 2.31, 10.246], [7.762, 9.864, 2.02], [7.248, 0.647, 7.454], [1.161, 4.822, 2.009], [2.979, 6.423, 9.399], [10.081, 0.153, 6.434], [1.909, 2.281, 1.787], [5.245, 8.285, 4.498], [8.017, 4.962, 2.326], [4.242, 2.231, 7.589], [0.3, 2.216, 10.003], [5.241, 7.029, 0.234], [7.17, 6.515, 8.577], [1.711, 2.435, 6.562], [0.549, 6.566, 10.245], [9.952, 6.857, 2.259], [8.244, 1.152, 10.324], [4.381, 4.36, 6.189], [5.534, 3.005, 4.168], [2.101, 10.087, 5.992], [3.442, 8.865, 10.329], [7.815, 7.062, 0.711], [2.511, 7.01, 1.541], [1.323, 10.273, 0.398], [6.033, 3.876, 0.854], [7.803, 2.286, 5.397], [9.95, 1.027, 1.947], [8.502, 3.657, 0.15], [8.812, 9.255, 4.579], [5.4, 9.21, 7.184], [5.35, 0.493, 9.222], [0.698, 4.768, 5.429], [8.392, 8.378, 7.011], [0.745, 1.939, 4.536], [6.563, 3.347, 7.401], [6.889, 8.888, 9.362], [3.587, 4.344, 1.317], [4.708, 4.413, 8.98], [5.057, 5.558, 3.942], [8.883, 5.926, 6.491], [2.745, 0.507, 8.69], [8.894, 2.521, 8.027]], "Si": [[4.444, 4.152, 4.563], [6.848, 2.039, 4.054], [1.944, 8.577, 6.645], [1.054, 1.02, 5.919], [7.518, 3.695, 1.468], [2.383, 3.769, 2.279], [0.839, 1.379, 0.961], [7.634, 2.174, 7.028], [4.591, 3.785, 0.158], [4.059, 1.382, 8.931], [1.501, 3.34, 5.135], [8.318, 6.56, 2.167], [4.98, 3.672, 7.538], [6.057, 6.767, 4.373], [7.67, 6.879, 7.069], [4.984, 8.068, 6.15], [6.32, 9.966, 8.303], [8.36, 0.964, 1.618], [6.738, 7.368, 9.918], [9.075, 2.405, 9.638], [0.171, 6.072, 6.315], [0.966, 6.344, 1.469], [2.207, 9.605, 9.555], [3.61, 7.281, 0.293], [1.467, 6.829, 8.926], [9.547, 8.978, 5.994]], "Ti": [[7.266, 9.244, 3.639]]}}, "structure_relaxed_by_dft": {"cubic_cell_side_angstrom": 10.348, "positions_angstrom": {"N": [[0.509, 7.8, 5.935], [6.237, 6.81, 6.084], [1.578, 8.495, 8.376], [7.322, 7.262, 3.349], [2.827, 3.744, 4.008], [7.577, 2.266, 2.492]], "O": [[3.379, 7.829, 6.323], [6.418, 0.483, 4.194], [0.967, 5.879, 7.72], [3.984, 2.286, 10.258], [7.746, 9.866, 2.045], [7.216, 0.674, 7.467], [1.167, 4.808, 2.001], [2.993, 6.445, 9.375], [10.078, 0.153, 6.425], [1.899, 2.281, 1.779], [5.26, 8.287, 4.469], [8.014, 4.962, 2.339], [4.25, 2.234, 7.598], [0.294, 2.191, 9.999], [5.242, 7.043, 0.228], [7.154, 6.514, 8.565], [1.682, 2.442, 6.562], [0.562, 6.555, 10.23], [9.964, 6.838, 2.245], [8.224, 1.164, 10.345], [4.361, 4.38, 6.212], [5.547, 3.019, 4.216], [2.106, 10.108, 5.981], [3.439, 8.872, 10.318], [7.829, 7.047, 0.692], [2.522, 6.999, 1.519], [1.331, 10.264, 0.403], [6.049, 3.854, 0.856], [7.816, 2.299, 5.423], [9.942, 1.023, 1.94], [8.533, 3.654, 0.186], [8.795, 9.274, 4.582], [5.42, 9.2, 7.163], [5.333, 0.467, 9.225], [0.697, 4.772, 5.419], [8.384, 8.368, 6.999], [0.733, 1.949, 4.528], [6.544, 3.368, 7.405], [6.898, 8.894, 9.361], [3.604, 4.322, 1.331], [4.712, 4.399, 9.002], [5.053, 5.553, 3.946], [8.89, 5.918, 6.493], [2.74, 0.505, 8.688], [8.875, 2.532, 8.045]], "Si": [[4.442, 4.158, 4.585], [6.854, 2.042, 4.087], [1.939, 8.592, 6.631], [1.044, 1.029, 5.904], [7.53, 3.689, 1.48], [2.387, 3.757, 2.275], [0.834, 1.366, 0.96], [7.616, 2.198, 7.045], [4.603, 3.756, 0.172], [4.057, 1.374, 8.934], [1.489, 3.337, 5.143], [8.328, 6.552, 2.159], [4.965, 3.678, 7.551], [6.066, 6.765, 4.336], [7.663, 6.867, 7.054], [4.99, 8.072, 6.121], [6.313, 9.964, 8.297], [8.352, 0.96, 1.629], [6.74, 7.369, 9.906], [9.071, 2.401, 9.65], [0.172, 6.073, 6.311], [0.978, 6.331, 1.451], [2.21, 9.609, 9.553], [3.614, 7.293, 0.274], [1.477, 6.827, 8.914], [9.533, 8.986, 5.995]], "Ti": [[7.253, 9.266, 3.664]]}}, "run_times": ["a learned potential's quench at 7 K/ps in LAMMPS, 4 melts to a run, 4 runs (396 to 399 atoms): 4,044 to 4,147 s each on 4 vCPUs (AMD EPYC).", "a learned potential's quench of 6 small cells in LAMMPS (83 atoms): 198 s on 4 vCPUs (AMD EPYC).", "r²SCAN relaxation, 6 runs (78 to 83 atoms): 34 to 88 s each on 16 vCPUs (Intel Xeon).", "r²SCAN single point, 6 runs (78 to 83 atoms): 8 to 13 s each on 16 vCPUs (Intel Xeon).", "HSE06 single point, 6 runs (78 to 83 atoms): 18 to 32 s each on 16 vCPUs (Intel Xeon)."]}